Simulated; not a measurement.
{"title": "Diffusion of Ar through VSi₂, as an interstitial", "series": ["Ar in silicides, between the sites", "Light impurities in VSi₂, between the sites"], "method": "Plane-wave PAW DFT in VASP 6.6.1, in a neutral periodic cell of the ideal crystal, of fixed size, with no spin–orbit coupling. The supercells have no spin, though PBEsol tested the guest's main structures for a moment. The learned potentials PET-MAD-S 1.6 and PET-OMat-S 1.0 proposed structures and shaped the optimiser's steps, and give none of the values. r²SCAN relaxed them with quicker settings: a coarse 2×2×2 k-mesh, a smearing of 0.2 eV, a cutoff of 400 eV, and softer PAW datasets, some with fewer semicore shells. Those also gave the guest's force constants, by central differences with the host held still. Its final energies are single points at 500 eV, with the recommended or harder datasets, on a 5×4×4 mesh in the coarse mesh's density (Harris's energy), extrapolated from a smearing of 0.1 eV to none. For those each structure was given any symmetry that it had within 0.1 Å, and stretched to those datasets' lattice, which was relaxed at 800 eV. r²SCAN+rVV10, PBEsol and RPBE gave single points at those structures on the coarse mesh, stretched to each one's own lattice (for r²SCAN+rVV10 only to first order, by the pressure), and take r²SCAN's correction for the mesh and its force constants. Each relaxed its own gases and elements.", "search": "Between them the potentials found 31 forms and tried 129 paths. r²SCAN's runs on those that could matter numbered 60 for single points, 7 for relaxations and 12 for searches for saddles. Each new saddle that converged was followed down to its ends. Twenty random cases were searched again, harder and from another seed but with the same potentials. They gave no path that was over 0.02 eV (1%) lower. The guest may push out a host atom that stays near, but the crystal has no other defect. In a real film, grain boundaries are often much faster than the lattice.", "definitions": "A migration barrier is the highest saddle of the lowest path found on which the guest can travel without end in those directions, over its lowest form. Directions are on the conventional cell's three axes. The diffusivity is a lone interstitial's, from harmonic transition-state theory for each hop found, summed over the crystal's network of them. It counts only the guest's own vibrations, and leaves out the host's, tunnelling, recrossing, expansion, melting and changes of phase. The theory fails where a barrier is under a few kT, and an error of 0.1 eV is 0.75 decades at 400 °C. The activation energy and D₀ are those of the tangent to ln D against 1/kT. The permeability is the interstitials' steady flux times a film's thickness, with 1 bar of each named gas on one side and no guest on the other. It assumes a dilute solution, surfaces in equilibrium with the gases, and that no compound of the guest forms, so under a reactive gas it's only a coefficient, to be scaled down to the guest's real activity. A relaxation volume is the defect's swelling of the crystal at a fixed shape: the rise in the cell's pressure times its volume, over the bulk modulus for an even scaling of the perfect crystal. A free crystal's can differ much where the crystal is anisotropic or its atoms shift under pressure, and a small one even in sign. The strain energy is roughly what the even swelling would release, and hasn't been taken off.", "known_errors": "We found no sound measurement for this sort of guest and host, so these values are unchecked. In tests, a still finer mesh moved barriers by up to 0.04 eV (3%) in eight cases, harder datasets at 600 eV by up to 0.01 eV (1%) in six, and a self-consistent density by as much in five. The fine mesh's own correction can be 0.2 eV (about 10%), so the path that the coarse one chose may not be quite the lowest. The cell's size wasn't tested. Relaxation volumes come from the coarse mesh, and were up to 12% off for five interstitials, and probably about 20% for copper's vacancy, though one doubtful test gave 50%. A hop that seemed to lie well under the highest had only one single point, which can miss its top.", "doubts": ["Some of these results are doubtful; see the notes after them."], "host": {"name": "VSi₂", "structure": "CrSi₂ type", "space_group": "P6_222 (180)", "r²SCAN lattice constants, Å": [4.532, 4.532, 6.327], "r²SCAN bulk modulus, under a uniform stretch with no relaxation, GPa": 189, "supercell": "162 sites, about 13 Å or more from their images", "formation energy, eV per atom": {"r²SCAN": -0.46, "r²SCAN+rVV10": -0.49, "PBEsol": -0.59, "RPBE": -0.45}, "r²SCAN mean Bader charges, e": {"V": 0.86, "Si": -0.43}}, "traps": "In r²SCAN, the Si vacancy binds this guest by 6.50 eV. In r²SCAN, the V vacancy binds this guest by 4.98 eV. With vacancies in equilibrium, r²SCAN has at most about 10^-32 of the guests as interstitials at 400 °C. So a measured diffusivity would be that much lower, unless the guest moves faster with vacancies, which wasn't calculated. Such traps lower the effective diffusivity, but not the steady permeation by interstitials.", "values": {"migration barrier within the (0 0 1) plane, eV": {"static": {"r²SCAN": 0.64, "r²SCAN+rVV10": 0.68, "PBEsol": 0.89, "RPBE": 0.75}, "with zero-point energies": {"r²SCAN": 0.62, "r²SCAN+rVV10": 0.66, "PBEsol": 0.87, "RPBE": 0.73}}, "migration barrier in all three dimensions, eV": {"static": {"r²SCAN": 1.09, "r²SCAN+rVV10": 1.11, "PBEsol": 1.24, "RPBE": 1.0}, "with zero-point energies": {"r²SCAN": 1.06, "r²SCAN+rVV10": 1.09, "PBEsol": 1.22, "RPBE": 0.98}}, "agreement": "r²SCAN, r²SCAN+rVV10, PBEsol and RPBE put the lowest static barrier from 0.64 to 0.89 eV, a spread of 39% of r²SCAN's value. Only r²SCAN is at its own minimum and saddle, which may explain part of that.", "directions": "At its barrier, travel within the (0 0 1) plane is by separate channels or layers that run different ways, and one guest keeps to one of them. They meet 1.01 eV over the lowest form, in r²SCAN with the quicker settings.", "diffusivity in the fastest direction": {"direction, in r²SCAN at 400 °C": "within the (0 0 1) plane", "log₁₀ D, with D in m²/s": {"100 °C": {"r²SCAN": -15.8, "r²SCAN+rVV10": -16.1, "PBEsol": -18.8, "RPBE": -17.1}, "400 °C": {"r²SCAN": -12.1, "r²SCAN+rVV10": -12.2, "PBEsol": -13.4, "RPBE": -12.7}, "800 °C": {"r²SCAN": -10.4, "r²SCAN+rVV10": -10.5, "PBEsol": -10.9, "RPBE": -10.6}}, "activation energy at 400 °C, eV": {"r²SCAN": 0.61, "r²SCAN+rVV10": 0.64, "PBEsol": 0.89, "RPBE": 0.72}, "log₁₀ D₀ at 400 °C, with D₀ in m²/s": {"r²SCAN": -7.5, "r²SCAN+rVV10": -7.4, "PBEsol": -6.7, "RPBE": -7.2}}, "diffusivity in the slowest direction": {"direction, in r²SCAN at 400 °C": "along [0 0 1]", "log₁₀ D, with D in m²/s": {"100 °C": {"r²SCAN": -21.5, "r²SCAN+rVV10": -21.6, "PBEsol": -23.0, "RPBE": -20.1}, "400 °C": {"r²SCAN": -15.1, "r²SCAN+rVV10": -15.2, "PBEsol": -15.6, "RPBE": -14.3}, "800 °C": {"r²SCAN": -12.2, "r²SCAN+rVV10": -12.2, "PBEsol": -12.2, "RPBE": -11.6}}, "activation energy at 400 °C, eV": {"r²SCAN": 1.04, "r²SCAN+rVV10": 1.06, "PBEsol": 1.24, "RPBE": 0.95}, "log₁₀ D₀ at 400 °C, with D₀ in m²/s": {"r²SCAN": -7.3, "r²SCAN+rVV10": -7.2, "PBEsol": -6.3, "RPBE": -7.1}}, "log₁₀ of the permeability in the fastest direction, in atoms m⁻¹ s⁻¹": {"under Ar": {"100 °C": {"r²SCAN": -166.9, "r²SCAN+rVV10": -165.9, "PBEsol": -160.4, "RPBE": -164.1}, "400 °C": {"r²SCAN": -85.9, "r²SCAN+rVV10": -85.3, "PBEsol": -82.2, "RPBE": -84.3}, "800 °C": {"r²SCAN": -48.3, "r²SCAN+rVV10": -47.9, "PBEsol": -45.9, "RPBE": -47.2}}}}, "the lowest form, in r²SCAN": {"form": "The guest lies 0.94 Å from the nearest site, which is one of Si. Site with no atom of its own within 0.7 Å: Si (0.9 Å from the guest). An atom of Si (2.3 Å from the guest) lies off the sites, or shares one.", "guest's nearest atoms' distances, Å": {"V": [2.16, 2.19], "Si": [2.31, 2.58, 2.6, 2.61, 2.65]}, "guest's Bader charge, e": -0.46, "guest's Bader volume, Å³": 13.0, "quanta of the guest's vibrations, meV": [32, 44, 48], "relaxation volume, Å³": 30.8, "strain energy of the fixed cell, eV": 0.28, "atoms around the guest (x y z from it, Å)": "V 1.28 -0.05 1.74; V -0.12 2.09 -0.64; Si -0.18 -1.75 -1.49; Si 2.41 0.70 -0.60; Si -1.43 1.45 1.62; Si -1.37 -1.50 1.65; Si -2.47 0.70 -0.67; V 2.22 -2.07 -0.61; V -1.31 -0.04 -2.81; Si 1.06 1.29 -2.70; Si 1.10 2.57 1.54; V -2.42 -2.02 -0.61; Si 1.05 -2.60 1.57; Si 1.39 -1.30 -2.92"}, "the highest saddle for travel within the (0 0 1) plane, in r²SCAN": {"on a hop in which": "the guest moves 2.09 Å, an atom of Si moves 1.33 Å and an atom of Si moves 1.33 Å", "form": "The guest lies 1.39 Å from the nearest site, which is one of Si. Sites with no atom of their own within 0.7 Å: Si (1.4 Å from the guest), Si (1.4 Å from the guest). An atom of Si (2.4 Å from the guest) lies off the sites, or shares one. An atom of Si (2.4 Å from the guest) lies off the sites, or shares one.", "guest's nearest atoms' distances, Å": {"V": [2.13, 2.43, 2.43], "Si": [2.36, 2.36]}, "guest's Bader charge, e": -0.37, "guest's Bader volume, Å³": 13.5, "quanta of the guest's vibrations across the path, meV": [31, 53], "relaxation volume, Å³": 34.8, "strain energy of the fixed cell, eV": 0.35, "atoms around the guest (x y z from it, Å)": "V 0.00 0.00 -2.13; Si -0.73 -1.91 1.18; Si 0.73 1.91 1.18; V -2.38 -0.08 0.48; V 2.38 0.08 0.48; Si -1.27 -0.42 2.75; Si 1.27 0.42 2.75; Si 0.04 2.60 -1.68; Si -0.04 -2.60 -1.68; Si -2.23 -1.32 -1.76; Si 2.23 1.32 -1.76; Si 2.30 -1.32 -1.70; Si -2.30 1.32 -1.70; Si -2.24 2.56 0.43; Si 2.24 -2.56 0.43"}, "the highest saddle for travel in all three dimensions, in r²SCAN": {"on a hop in which": "an atom of Si moves 1.23 Å and an atom of Si moves 1.2 Å", "form": "The guest is on a site of Si, 0.54 Å from its centre. Site with no atom of its own within 0.7 Å: Si (3.7 Å from the guest). An atom of Si (2.5 Å from the guest) lies off the sites, or shares one. An atom of Si (4.2 Å from the guest) lies off the sites, or shares one.", "guest's nearest atoms' distances, Å": {"V": [2.41, 2.41, 2.79, 2.99, 3.03], "Si": [2.44, 2.52, 2.64, 2.75, 2.81, 2.96]}, "guest's Bader charge, e": -0.36, "guest's Bader volume, Å³": 13.6, "quanta of the guest's vibrations, meV": [28, 29, 39], "relaxation volume, Å³": 31.7, "strain energy of the fixed cell, eV": 0.29, "atoms around the guest (x y z from it, Å)": "V 1.40 0.91 1.74; V -2.11 -1.08 -0.42; Si -1.28 -0.58 1.99; Si 1.37 1.13 -1.79; Si 0.22 -2.60 -0.42; Si -2.12 1.68 -0.48; V 2.53 -1.08 -0.47; Si 1.38 -1.77 1.70; Si -0.95 2.26 1.66; V -0.98 0.95 -2.65; V 0.20 2.98 -0.51; Si 1.27 -0.76 -2.76; Si 2.71 1.68 -0.19; Si -0.98 -1.73 -2.52"}, "path": {"about": "These hops can be repeated without end, with any steps between forms that differ by under 0.35 Å, which are taken to have no barrier and aren't listed. Energies here are r²SCAN's with the quicker settings, which can be 0.1 eV or more off, over form A, which is the lowest. A form with no energy wasn't fully relaxed in DFT, and its shape may be a learned potential's.", "forms": {"A": {"energy, eV": 0.0, "form": "The guest lies 0.94 Å from the nearest site, which is one of Si. Site with no atom of its own within 0.7 Å: Si (0.9 Å from the guest). An atom of Si (2.3 Å from the guest) lies off the sites, or shares one.", "guest's nearest atoms' distances, Å": {"V": [2.16, 2.19], "Si": [2.31, 2.58, 2.6, 2.61, 2.65]}}}, "hops": [{"from": "A", "to": "A", "top, eV": null, "note": "No saddle was shown to join these forms. The path is a learned potential's or a straight one, which DFT checked only by single points."}, {"from": "A", "to": "A", "in which": "the guest moves 2.09 Å, an atom of Si moves 1.33 Å and an atom of Si moves 1.33 Å", "top, eV": 0.63}]}, "notes_on_the_results": {"doubts": ["In the lowest interstitial at least one of the host's atoms has left its own site, which may take a high barrier. The values assume that such an atom stays near, though it may go off altogether and leave the guest with a vacancy.", "The fixed cell holds 0.28 eV of strain with the lowest interstitial, and in a larger one its energy would probably be lower by half of that or more.", "The fixed cell holds 0.35 eV of strain with the highest saddle, and in a larger one its energy would probably be lower by half of that or more.", "The fixed cell holds 0.29 eV of strain with the highest saddle of a further direction, and in a larger one its energy would probably be lower by half of that or more.", "At a limiting saddle it's mostly the host's atoms that move, so its prefactor assumes a quantum of 20 meV for them.", "A hop for a further direction lies only a little under the highest by a single point, and its saddle wasn't converged, so that barrier might be higher."]}, "run_times": ["a perfect crystal, relaxed in r²SCAN in VASP, 4 runs (1 to 9 atoms): 64 to 695 s each on 32 vCPUs (AMD EPYC, Intel Xeon).", "a perfect crystal, relaxed in PBEsol in VASP, 3 runs (1 to 9 atoms): 35 to 189 s each on 32 vCPUs (AMD EPYC, Intel Xeon).", "a perfect crystal, relaxed in RPBE in VASP, 3 runs (1 to 9 atoms): 33 to 356 s each on 32 vCPUs (AMD EPYC, Intel Xeon).", "a perfect crystal, relaxed in r²SCAN+rVV10 in VASP, 3 runs (1 to 9 atoms): 77 to 387 s each on 32 vCPUs (AMD EPYC).", "a reference gas, relaxed in r²SCAN in VASP, with its vibrations (1 atoms): 55 s on 16 vCPUs (AMD EPYC).", "a reference gas, relaxed in PBEsol in VASP, with its vibrations (1 atoms): 25 s on 16 vCPUs (Intel Xeon).", "a reference gas, relaxed in RPBE in VASP, with its vibrations (1 atoms): 31 s on 16 vCPUs (AMD EPYC).", "a reference gas, relaxed in r²SCAN+rVV10 in VASP, with its vibrations (1 atoms): 80 s on 16 vCPUs (Intel Xeon).", "single points in r²SCAN and r²SCAN+rVV10 in VASP, with Bader charges by critic2, and r²SCAN's levels on the fine mesh, 8 runs (162 to 163 atoms): 5,026 to 13,259 s each on 32 vCPUs (AMD EPYC, Intel Xeon).", "a PBEsol single point in VASP, on the coarse mesh, 8 runs (162 to 163 atoms): 1,017 to 1,553 s each on 16 vCPUs (AMD EPYC, Intel Xeon).", "a RPBE single point in VASP, on the coarse mesh, 8 runs (162 to 163 atoms): 1,030 to 1,731 s each on 16 vCPUs (AMD EPYC, Intel Xeon).", "a search for forms and paths with the learned potential PET-MAD-S 1.6, which only proposes structures (163 atoms): 1,454 s on 8 vCPUs (Intel Xeon).", "a search for forms and paths with the learned potential PET-OMat-S 1.0, which only proposes structures (163 atoms): 936 s on 8 vCPUs (Intel Xeon).", "the choice of the next runs, with any further paths from the learned potential PET-MAD-S 1.6, 9 runs: 3 to 557 s each on 4 vCPUs (AMD EPYC, Intel Xeon).", "a r²SCAN single point in VASP, to screen a proposed structure, 60 runs (163 atoms): 1,201 to 2,921 s each on 16 vCPUs (AMD EPYC, Intel Xeon).", "a r²SCAN relaxation in VASP, with the guest's force constants, 7 runs (163 atoms): 5,864 to 14,386 s each on 32 vCPUs (AMD EPYC, Intel Xeon).", "a r²SCAN search for a saddle in VASP, with the guest's force constants and a descent to its ends, 9 runs (163 atoms): 3,638 to 22,855 s each on 32 vCPUs (AMD EPYC, Intel Xeon).", "a r²SCAN search for a saddle in VASP, from an elastic band, with the guest's force constants and a descent to its ends, 3 runs (163 atoms): 9,621 to 28,591 s each on 32 vCPUs (AMD EPYC, Intel Xeon).", "PBEsol single points in VASP, with and without spin, 2 runs (163 atoms): 3,159 to 3,665 s each on 16 vCPUs (AMD EPYC, Intel Xeon)."]}